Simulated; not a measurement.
{"material": "P-42₁c Pd₄Se(100) on F-43m ZnS(110)", "family": "metals on semiconductors and insulators", "design": {"substrate": "ZnS", "film": "Pd4Se", "fit": 1}, "method": "One abrupt interface between two stoichiometric slabs in vacuum, at 0 K, with the film strained to the substrate. Indices are on the axes of each space group's standard setting. Each crystal was relaxed beforehand in r²SCAN+rVV10 in VASP. The learned potential PET-MAD ranked its faces and endings, and with D3 chose the arrangement, and but for magnetic metals and some other magnets set the film's thinning and inner displacements and each slab's far face, which DFT holds as they are. r²SCAN+rVV10 in our DFT code (PAW, 480 eV, dipole correction) relaxed up to 6 Å on each side of the interface, and the same atoms of each slab alone, for up to three pairs of endings. The values are those of the pair with the highest work of separation less the cost of its two cuts, which is the potential's less what the bare slabs gain in DFT. Band edges are those of the unstrained bulk crystals in HSE06, plus any spin–orbit shift from r²SCAN in VASP, lined up by the atoms' potentials in each slab's middle, and followed to the interface along any field there.", "check_against_measurements": {"summary": "The barriers were compared with published measurements on 249 pairs, whatever face was measured and with a pair's two barriers related by its measured gap, and were 0.45 eV off for electrons and 0.53 for holes (root mean square), with the largest misses on wide gaps. Their differences between two substrates under one metal beat predicting none, though for electrons only narrowly without the gaps of over 5 eV, but those between two metals on one substrate didn't: they were 0.44 eV off against 0.38, though 70% of those measured at 0.2 eV or more had the right sign. The works were compared with those of 62 pairs, mostly from liquid drops on ceramics or glass and then raised by 28% (the median by which the solid metals' calculated surface energies exceed their liquids' measured surface tensions), and were 0.76 J/m² too high on average, most of all on nitrides, SiC and diamond, and their differences were worse than predicting none (1.04 against 0.54 J/m²). The dipole is unchecked. Where two metals' barriers were calculated to differ by 0.65 eV or more, the measured difference was typically a third of that, so a ranking of metals is the calculation's, and may not hold in real contacts. The 25 electron barriers that were calculated at 0.6 eV or less, with 1.5 eV or more for holes, were 0.5 eV too low on average. About a fifth of the library was added after this comparison: most of its magnets, ordered alloys and semimetals, every crystal of over 24 atoms, and those with Pr, Nd or a noble gas. Eleven electron barriers with those metals, seven of them Cr's, were then 0.77 eV off, or 0.43 without Cr on BN, which was 2.2 eV too low. Three more were stopped unfinished.", "properties": {"electron barrier": {"bar": "missed, with an error in a change of substrate of 0.63 eV, against a bar of 0.40 and 1.31 for predicting no change", "least_change_taken_as_resolved": "0.65 eV"}, "hole barrier": {"bar": "missed, with an error in a change of substrate of 0.80 eV, against a bar of 0.40 and 1.71 for predicting no change", "least_change_taken_as_resolved": "0.8 eV"}}, "failed": {"a barrier's change between two metals on one substrate": "an error of 0.44 eV, against a bar of 0.40 and 0.38 for predicting no change", "work of separation": "an error in a change of 1.04 J/m², against a bar of 0.45 and 0.54 for predicting no change"}}, "known_limit": "Against measurements of liquid metals on crystals with a gap, this method's works of separation did worse than predicting no change. They are those of ideal, clean faces, and can be many times the measured ones, above all on diamond, SiC and nitrides. Our DFT code often warns that a k-mesh, which is shifted off Γ, lacks the crystal's symmetry. For 107 bulk crystals with that warning, the HSE06 gaps were within 0.1 eV of VASP's. Its effect on the slabs is untested.", "warnings": ["Nothing tests how far the two crystals would react in time, or whether this interface could be grown. Other faces, endings or oxygen contents can give very different values."], "substrate": {"formula": "ZnS", "space_group": "F-43m", "lattice_lengths_A": [5.37, 5.37, 5.37], "face": "(110)", "cells_in_the_ending": 1, "outer_planes_before_relaxing": "ZnS, ZnS at 1.9 Å", "on_the_relaxed_bare_face": "each element's outermost atom lies at a depth of 0.0 Å for S and 0.6 Å for Zn", "hse06_gap_eV": 3.4, "r2scan_rvv10_gap_without_spin_orbit_coupling_eV": 2.7, "spin_orbit_coupling_included": true, "bare_ionisation_energy_eV": 6.79, "bare_electron_affinity_eV": 3.39}, "film": {"formula": "Pd4Se", "space_group": "P-42_1c", "lattice_lengths_A": [5.255, 5.255, 5.677], "face": "(100)", "cells_in_the_ending": 1, "outer_planes_before_relaxing": "Pd, Pd₂ at 0.6 Å, Pd at 1.3 Å, Se at 2.0 Å", "on_the_relaxed_bare_face": "each element's outermost atom lies at a depth of 0.0 Å for Pd and 1.6 Å for Se", "note": "The lattice lengths are the unstrained crystal's, and the bare levels the strained film's.", "bare_work_function_eV": 4.86}, "fit": "2 cells of Pd₄Se(100) on 3 of ZnS(110), with [010] along [001], in 61.2 Å² and 110 atoms; the film is strained by +2.2% and +0.3% in the plane and −1.2% along its normal", "values": {"electron_barrier_eV": 1.69, "hole_barrier_eV": 1.71, "work_of_separation_J_per_m2": 1.77, "shortest_distance_across_A": 2.34, "interface_dipole_eV": -0.22}, "standard_errors": {}, "definitions": {"electron_barrier_eV": "The substrate's conduction edge less the Fermi level.", "hole_barrier_eV": "The Fermi level less the substrate's valence edge.", "work_of_separation_J_per_m2": "The energy to part the interface into two relaxed slabs, with the film still strained.", "shortest_distance_across_A": "The shortest distance between an atom of the substrate and one of the film.", "interface_dipole_eV": "How far joining raises the film's levels against the substrate's, from where a common vacuum level puts them."}, "search": ["the learned potential PET-MAD, with D3's dispersion, relaxed 32 placings of 2 pairs of endings, and has a work of separation of 1.72 J/m² for this one", "ZnS ends, before relaxing and in one cell of its face, in ZnS, ZnS at 1.9 Å", "Pd₄Se ends, before relaxing and in one cell of its face, in Pd, Pd₂ at 0.6 Å, Pd at 1.3 Å, Se at 2.0 Å"], "other_endings": ["in the same DFT with Pd₄Se ending in Se, Pd at 0.7 Å, Pd₂ at 1.3 Å, Pd at 2.0 Å, which ranks 0.96 J/m² behind: electron barrier 1.92 eV, hole barrier 1.49 eV, dipole −0.15 eV and work of separation 0.80 J/m², with a bare work function of 5.16 eV for Pd₄Se and Pd–S nearest across (its joined cell's furthest atom, of Pd, moved 0.62 Å)"], "bonding": "shortest distance across 2.34 Å (Pd–S, the film's atom first); contacts within 1.17 times their covalent radii and 0.7 Å of both atoms' shortest: Pd–S 11.4 per nm² at 2.34–2.69 Å, Pd–Zn 14.7 per nm² at 2.51–3.03 Å", "structure": {"cell_A": [[0.0, 5.37, 0.0], [-11.392, 0.0, 0.0], [0.0, 0.0, 44.8]], "symbols": "Zn S Zn S Zn S Zn S Zn S Zn S Zn S Zn S Zn S Zn S Zn S Zn S Zn S Zn S Zn S Zn S Zn S Zn S Zn S Zn S Zn S Zn S Zn S Zn S Zn S Zn S Zn S Zn S Zn S Zn S Se Pd Pd Pd Pd Se Pd Pd Pd Pd Se Pd Pd Pd Pd Se Pd Pd Pd Pd Se Pd Pd Pd Pd Se Pd Pd Pd Pd Se Pd Pd Pd Pd Se Pd Pd Pd Pd Se Pd Pd Pd Pd Se Pd Pd Pd Pd", "substrate_atoms": 60, "positions_from_the_learned_potential_A": [[-5.7, 3.07, 7.58], [-3.8, 4.12, 7.01], [-7.59, 5.37, 8.95], [-5.7, 1.34, 9.05], [-5.7, 2.7, 10.96], [-7.59, 4.05, 10.91], [-3.8, 5.37, 12.83], [-5.7, 1.34, 12.83], [-5.7, 2.69, 14.73], [-3.8, 4.03, 14.73], [-7.6, 0.0, 16.63], [-5.7, 1.34, 16.63], [-5.7, 2.69, 18.53], [-7.6, 4.03, 18.53], [-7.6, 0.02, 20.4], [-5.7, 1.34, 20.45], [-5.7, 2.67, 22.34], [-7.57, 4.03, 22.28], [-7.57, 5.23, 24.24], [-5.99, 1.75, 24.5], [-1.9, 3.07, 7.58], [-0.0, 4.12, 7.01], [-3.8, 5.37, 8.95], [-1.9, 1.34, 9.05], [-1.9, 2.7, 10.96], [-3.8, 4.05, 10.91], [-0.0, 5.37, 12.83], [-1.9, 1.34, 12.83], [-1.9, 2.69, 14.73], [-0.0, 4.03, 14.73], [-3.8, 0.0, 16.63], [-1.9, 1.34, 16.63], [-1.9, 2.69, 18.53], [-3.8, 4.03, 18.53], [-3.8, 0.01, 20.41], [-1.89, 1.32, 20.39], [-1.88, 2.67, 22.25], [-3.81, 3.99, 22.26], [-3.57, 4.95, 24.32], [-1.95, 1.29, 24.12], [-9.5, 3.07, 7.58], [-7.6, 4.12, 7.01], [-11.39, 5.37, 8.95], [-9.49, 1.34, 9.05], [-9.49, 2.7, 10.96], [-11.39, 4.05, 10.91], [-7.6, 5.37, 12.83], [-9.49, 1.34, 12.83], [-9.49, 2.69, 14.73], [-7.6, 4.03, 14.73], [0.0, 0.0, 16.63], [-9.49, 1.34, 16.63], [-9.49, 2.69, 18.53], [0.0, 4.03, 18.53], [-11.38, 5.35, 20.44], [-9.5, 1.35, 20.43], [-9.51, 2.72, 22.31], [-0.01, 4.02, 22.37], [-0.06, 5.28, 24.34], [-9.47, 1.29, 24.14], [-9.04, 4.31, 37.79], [-7.08, 0.15, 36.97], [-9.91, 0.84, 36.55], [-10.89, 3.58, 36.35], [-8.09, 2.93, 36.03], [-0.46, 1.62, 35.23], [-8.14, 0.08, 34.49], [-11.01, 5.01, 33.94], [-9.9, 2.29, 33.81], [-7.09, 2.82, 33.3], [-9.05, 4.26, 32.6], [-7.09, 0.34, 31.93], [-9.93, 0.88, 31.39], [-11.0, 3.56, 31.2], [-8.11, 3.03, 30.71], [-0.49, 1.55, 30.03], [-8.2, 0.09, 29.29], [-11.06, 5.0, 28.74], [-9.9, 2.32, 28.73], [-7.05, 2.74, 28.06], [-9.09, 4.15, 27.32], [-7.18, 0.15, 26.69], [-10.12, 0.88, 26.41], [-11.12, 3.43, 26.15], [-7.99, 2.86, 25.5], [-3.35, 4.31, 37.79], [-1.39, 0.15, 36.97], [-4.22, 0.84, 36.55], [-5.19, 3.58, 36.35], [-2.39, 2.93, 36.03], [-6.16, 1.62, 35.23], [-2.44, 0.08, 34.49], [-5.31, 5.01, 33.94], [-4.2, 2.29, 33.81], [-1.39, 2.82, 33.3], [-3.35, 4.26, 32.6], [-1.4, 0.34, 31.93], [-4.24, 0.88, 31.39], [-5.31, 3.56, 31.2], [-2.45, 3.03, 30.71], [-6.21, 1.56, 30.0], [-2.45, 0.14, 29.32], [-5.36, 4.96, 28.82], [-4.22, 2.31, 28.64], [-1.4, 2.77, 28.18], [-3.42, 4.35, 27.41], [-1.47, 0.32, 26.57], [-4.56, 0.9, 26.22], [-5.26, 3.6, 25.88], [-2.46, 2.96, 25.67]], "relaxed_positions_A": [[-5.7, 3.07, 7.58], [-3.8, 4.12, 7.01], [-7.59, 5.37, 8.95], [-5.7, 1.34, 9.05], [-5.7, 2.7, 10.96], [-7.59, 4.05, 10.91], [-3.8, 5.37, 12.83], [-5.7, 1.34, 12.83], [-5.7, 2.69, 14.73], [-3.8, 4.03, 14.73], [-7.6, 0.0, 16.63], [-5.7, 1.34, 16.63], [-5.7, 2.69, 18.53], [-7.6, 4.03, 18.53], [-7.6, 0.02, 20.4], [-5.68, 1.33, 20.43], [-5.68, 2.65, 22.34], [-7.55, 4.02, 22.27], [-7.45, 5.14, 24.29], [-5.99, 1.77, 24.5], [-1.9, 3.07, 7.58], [-0.0, 4.12, 7.01], [-3.8, 5.37, 8.95], [-1.9, 1.34, 9.05], [-1.9, 2.7, 10.96], [-3.8, 4.05, 10.91], [0.0, 5.37, 12.83], [-1.9, 1.34, 12.83], [-1.9, 2.69, 14.73], [0.0, 4.03, 14.73], [-3.8, 0.0, 16.63], [-1.9, 1.34, 16.63], [-1.9, 2.69, 18.53], [-3.8, 4.03, 18.53], [-3.78, 0.01, 20.41], [-1.87, 1.32, 20.4], [-1.86, 2.66, 22.28], [-3.78, 3.98, 22.26], [-3.58, 4.95, 24.32], [-1.93, 1.27, 24.15], [-9.5, 3.07, 7.58], [-7.6, 4.12, 7.01], [-11.39, 5.37, 8.95], [-9.49, 1.34, 9.05], [-9.49, 2.7, 10.96], [-11.39, 4.05, 10.91], [-7.6, 5.37, 12.83], [-9.49, 1.34, 12.83], [-9.49, 2.69, 14.73], [-7.6, 4.03, 14.73], [0.0, 0.0, 16.63], [-9.49, 1.34, 16.63], [-9.49, 2.69, 18.53], [0.0, 4.03, 18.53], [-11.37, 5.35, 20.45], [-9.49, 1.35, 20.43], [-9.48, 2.7, 22.34], [0.01, 4.03, 22.38], [-0.03, 5.27, 24.38], [-9.38, 1.23, 24.14], [-9.1, 4.33, 37.78], [-7.14, 0.17, 36.96], [-9.96, 0.86, 36.54], [-10.94, 3.59, 36.34], [-8.14, 2.95, 36.02], [-0.52, 1.64, 35.22], [-8.19, 0.1, 34.48], [-11.06, 5.03, 33.94], [-9.95, 2.31, 33.81], [-7.14, 2.84, 33.29], [-9.1, 4.28, 32.59], [-7.14, 0.36, 31.92], [-9.99, 0.89, 31.38], [-11.06, 3.57, 31.2], [-8.17, 3.03, 30.7], [-0.55, 1.58, 30.01], [-8.25, 0.12, 29.32], [-11.05, 5.01, 28.75], [-9.93, 2.31, 28.72], [-7.06, 2.82, 28.07], [-9.11, 4.15, 27.32], [-7.2, 0.23, 26.74], [-10.09, 0.92, 26.39], [-11.16, 3.44, 26.16], [-8.03, 2.84, 25.49], [-3.4, 4.33, 37.78], [-1.44, 0.17, 36.96], [-4.27, 0.86, 36.54], [-5.24, 3.59, 36.34], [-2.44, 2.95, 36.02], [-6.21, 1.64, 35.22], [-2.49, 0.1, 34.48], [-5.36, 5.03, 33.94], [-4.25, 2.31, 33.81], [-1.44, 2.84, 33.29], [-3.41, 4.28, 32.59], [-1.45, 0.36, 31.92], [-4.29, 0.89, 31.38], [-5.36, 3.57, 31.2], [-2.51, 3.02, 30.72], [-6.27, 1.57, 29.99], [-2.49, 0.14, 29.32], [-5.37, 4.98, 28.83], [-4.26, 2.32, 28.63], [-1.45, 2.85, 28.18], [-3.45, 4.37, 27.39], [-1.47, 0.36, 26.63], [-4.57, 0.95, 26.2], [-5.35, 3.65, 25.88], [-2.53, 2.94, 25.67]], "largest_force_eV_per_A": 0.019}, "run_times": ["structure search with the learned potential PET-MAD and D3 (110 atoms): 252 s on 16 vCPUs (AMD EPYC).", "r²SCAN+rVV10 potentials and edges of a bulk crystal in our DFT code (2 atoms): 4 s on 16 vCPUs (AMD EPYC).", "HSE06 band edges of a bulk crystal in our DFT code (2 atoms): 9 s on 16 vCPUs (Intel Xeon).", "r²SCAN+rVV10 relaxation of a slab in our DFT code, 5 runs (50 to 110 atoms): 97 to 568 s each on 16 vCPUs (Intel Xeon).", "r²SCAN+rVV10 single point of a slab in our DFT code, 5 runs (50 to 110 atoms): 101 to 910 s each on 16 vCPUs (Intel Xeon)."]}